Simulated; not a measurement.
{"film": "amorphous In–Zn oxide (In:Zn = 1:2)", "defect": "one H in an oxygen vacancy", "series": "Single H atoms in oxygen vacancies in amorphous In–Zn oxide (In:Zn = 1:2), from site to site", "method": "Plane-wave PAW DFT in our DFT code, at the one k-point (¼, ¼, ¼) and at the film's own fixed lattice. r²SCAN found the structures, with the middle of a smooth cutoff at 330 eV in the searches and then at 540 eV. HSE06, DD-PBE0 and HISS are single points at those structures, at 510 eV. DD-PBE0 has 1/ε∞ = 0.249 of exact exchange, by the film's calculated ε∞, and HISS is a double range-separated hybrid. An even number of electrons was relaxed without spin, and then tested for a lower magnetic state in r²SCAN, but in the hybrids only at saddles with a narrow gap. \"HSE06, relaxed\" is no single point, but has each structure converged again in HSE06. At each charge DFT relaxed starting structures about the site, and for a full shell that stayed there a learned potential proposed more. The lowest form at the site was taken, which needn't be the lowest in the cell. Where hops were searched, it then settled, step by step, into any lower minimum that it reaches with its electrons kept, either over less than 0.2 eV or, if that minimum is no hop away, by a way no higher than its lowest hop. Values are for the settled form unless they say otherwise. Only forms with the H on metal were searched, and a hydroxyl beside trapped electrons may lie lower. Further electrons count as the defect's if a metal within 4.2 Å of the H has a good share of them, so their trap may be a new bond beside it. Some starts at −1 moved metals or an O by 1 to 3 Å to make room for one, and how fast such a form arises is unknown. The learned potential followed up only the first round of those starts, and only where that gave a new or lower form. A hop moves an O or H by over 1.5 Å to another site, or changes what an H is bonded to. It keeps any trapped electrons at every minimum and saddle on its way, and in r²SCAN has a barrier back of at least 0.15 eV. Its barrier is r²SCAN's highest saddle over the start, with no zero-point energy or correction for images. Where it has several, those within 0.1 eV of that one were tested too, and some lower ones, as where its prefactor is large. Its rate adds the waiting time over any of them that lengthens the wait by a quarter or more in some method. An untested one may still be the slowest. A rate is along that one way, and counts no time in any minimum but the start. A hop's end may fall further. A single hop may be undone, so these aren't the activation energies of diffusion. Climbing-image nudged elastic bands (NEBs) ran towards the likeliest neighbouring minima. A saddle was sought at each hump, and any that converged was relaxed down both sides, until saddles, or NEBs with no hump, joined the two ends, or a few rounds had run. The lowest hops found are given, with each sort of end in turn. Rates are from harmonic transition-state theory with quantum modes and no thermal expansion, times Skodje and Truhlar's tunnelling factor for a parabolic barrier. A prefactor is one saddle's rate divided by exp(−barrier/kT), so it includes the zero-point energy, which the barrier leaves out. Every method's rate has r²SCAN's prefactor, in which any other mode within 15 cm⁻¹ of zero counts as 15. The modes are the whole cell's, at the lower cutoff. Structures and charges are r²SCAN's. In, Ga and Zn count as bonded to O within 2.65, 2.35 and 2.5 Å, and to H within 2.45, 2.2 and 2.25. A bond to O is broken or made if it passes that by 0.15 Å on both sides. Coordinates are in Å from the O, the vacant site, the H or the middle of two H.", "film's_making": "The film is modelled by 7 cubic, periodic and stoichiometric cells of 156 atoms, with no surface and no hydrogen of their own. A learned potential cooled each from a melt, at 10 K/ps from 1,900 to 700 K, at no pressure. 1 more of this film's cells was dropped for beginning to crystallise. r²SCAN relaxed the cells to zero pressure, though a cube keeps a shear stress of about 1 GPa, and aged them: it put a vacancy (neutral, and +2) or a proton at each O, or a hydride beside each metal atom, relaxed, undid that and relaxed again, and kept any form that was over 0.04 eV lower with no O–O or metal–metal bond. A wider search can still find lower ones. A sputtered or ALD film isn't made so, and its structure may differ.", "known_errors": "At 34 sites r²SCAN's search was repeated with twice the effort and another seed. Of their 50 lowest barriers, 37 stayed within 0.05 eV. The rest moved by a median of 24%, and three several-fold, mostly as the defect began in another form. At the full cutoff and with opposite finite differences, 12 hops' r²SCAN prefactors moved by 0.08 of a decade (root mean square; 20%), but the harmonic approximation itself wasn't tested. Converged again in cells eight times as large, in r²SCAN at the lower cutoff, 61 barriers moved by 0.10 eV (root mean square; 12% of their mean), and most where the defect rearranges the film widely. Nine more had saddles whose filled level lay over r²SCAN's conduction edge or within 0.3 eV of it, and at least four of those ionised. Even with their electrons kept at the defect, the nine fell by 25% on average (17% in HSE06 at those structures), and two by over 75%. At the same structures, 31 r²SCAN barriers differed in VASP by 0.05 eV (root mean square; 6%). Against the RPA at the same structures, 36 barriers of defects with H were on average 12% lower in r²SCAN, and 7 to 8% in HSE06 and DD-PBE0, while HISS's scattered by 12%. For 24 of bare vacancies, the root mean square difference was 5% in HSE06 and DD-PBE0, 10% in r²SCAN and 14% in HISS.", "lab_check": "We found no measured barrier or rate that is known to be this defect's, so these values are unchecked. Models of films' anneals and transistors' drift that were built on like calculations have missed their tests against measurements.", "cell": {"atoms": "In24 Zn48 O84", "side_Å": 12.48, "film's_density_g/cm³": 6.17}, "site": "cell 4, site 146 (In2Zn), an O that was chosen at random, apart from its cell's others", "charges": [{"charge": "+1", "start": {"vacant_O_site_in_the_perfect_film": {"its_metals_(and_how_many_O_each_has)": "Zn at 1.88 Å (4 O), In at 2.03 Å (5 O), In at 2.05 Å (5 O)", "Bader_charge_e": -1.28, "electron's_potential_energy_over_the_mean_at_O_eV": -0.01}, "hydrogen_is": "H on metal", "hydrogen": [{"nearest_O_Å": 2.656, "its_metals": "Zn at 1.64 Å (3 O), In at 1.89 Å (4 O), In at 2.45 Å (4 O)", "Bader_charge_e": -0.44}]}, "search": "36 relaxations at neighbouring places, 30 NEBs and 36 saddles", "hops": [{"hop": "from H on metal to a hydroxyl", "saddles_on_the_way": 2, "H_moves_Å": [1.36], "film's_change": {"furthest_move": "O by 1.32 Å", "move_over_0.5_Å": "5 O, 1 Zn and 2 In", "bonds_broken": "2 In–O and 2 Zn–O", "bonds_made": "3 In–O and 2 Zn–O"}, "saddle": {"its_unstable_mode_moves_most": "H", "hydrogen": [{"nearest_O_Å": 1.553, "its_metals": "Zn at 1.74 Å (3 O), In at 1.96 Å (4 O)", "Bader_charge_e": -0.12}], "atoms_within_3.5_Å_of_the_moving_H_xyz": "H 0.00 0.00 0.00; O 0.97 -1.10 -0.50; Zn 0.57 1.30 1.01; In -1.74 0.82 -0.40; In -0.04 -2.36 0.85; O 2.03 1.78 -0.26; In 2.76 -0.09 -0.83; O -0.70 1.98 -2.02; O -1.81 -2.37 -0.23; O 1.41 0.69 2.66; Zn 1.28 2.00 -2.18; O -2.66 -0.19 -2.04; O -3.32 -0.12 0.98; Zn 1.38 -1.40 -2.89; O 0.06 -2.00 2.87", "imaginary_wavenumber_cm⁻¹": 878}, "end": {"hydrogen_is": "a hydroxyl", "hydrogen": [{"nearest_O_Å": 0.983, "next_O_Å": 2.78, "between_those_O_Å": 3.0, "nearest_O's_metals": "In at 2.15 Å (5 O), In at 2.29 Å (5 O)", "Bader_charge_e": 0.49}], "trapped_electrons": {"of_the_highest_filled_level": "In with 4 O has 16% (and gains 0.67 e), Zn with 3 O has 15% (and gains 0.37 e)", "closest_of_those_metals": "In–Zn at 2.61 Å, against 3.23 in the perfect film"}}, "end_over_the_start_eV": {"r²SCAN": -0.01, "HSE06": -0.04, "DD-PBE0": -0.03, "HISS": 0.16, "HSE06, relaxed": -0.04}, "barrier_eV": {"r²SCAN": 0.96, "HSE06": 1.0, "DD-PBE0": 1.01, "HISS": 1.21, "HSE06, relaxed": 1.0}, "barrier's_range_across_methods": {"eV": 0.25, "percent_of_their_mean": 24}, "zero-point_change_eV": -0.07, "rates": {"100 °C": {"prefactor_THz": 40.0, "log10_of_the_rate_per_second": {"r²SCAN": 0.6, "HSE06": 0.1, "DD-PBE0": 0.0, "HISS": -2.8, "HSE06, relaxed": 0.0}, "range_in_decades": 3.4, "H's_rate_over_D's": 2.3}, "250 °C": {"prefactor_THz": 21.0, "log10_of_the_rate_per_second": {"r²SCAN": 4.0, "HSE06": 3.7, "DD-PBE0": 3.6, "HISS": 1.6, "HSE06, relaxed": 3.6}, "range_in_decades": 2.4, "H's_rate_over_D's": 1.8}, "400 °C": {"prefactor_THz": 16.0, "log10_of_the_rate_per_second": {"r²SCAN": 6.0, "HSE06": 5.7, "DD-PBE0": 5.6, "HISS": 4.1, "HSE06, relaxed": 5.7}, "range_in_decades": 1.9, "H's_rate_over_D's": 1.6}}}, {"hop": "from H on metal to a hydroxyl", "saddles_on_the_way": 2, "H_moves_Å": [3.13], "film's_change": {"furthest_move": "Zn by 1.09 Å", "move_over_0.5_Å": "1 Zn and 1 In", "bonds_broken": "2 In–O and 1 Zn–O", "bonds_made": "1 In–O and 2 Zn–O"}, "saddle": {"its_unstable_mode_moves_most": "H", "hydrogen": [{"nearest_O_Å": 1.668, "its_metals": "Zn at 1.76 Å (3 O), In at 1.85 Å (4 O)", "Bader_charge_e": -0.13}], "atoms_within_3.5_Å_of_the_moving_H_xyz": "H 0.00 0.00 0.00; O -0.21 0.80 -1.45; Zn 0.82 0.06 1.56; In -1.66 -0.71 0.40; O 2.30 0.53 0.34; Zn 1.81 0.96 -1.60; O -2.51 1.29 0.70; Zn -0.17 2.77 -1.12; Zn -1.32 -0.21 -2.71; O 0.47 1.80 2.40; O -2.41 -1.38 -1.47; Zn -1.30 2.47 1.71; O -1.36 -3.07 0.44; In 3.12 -1.31 -0.23; O 2.47 -0.72 -2.24", "imaginary_wavenumber_cm⁻¹": 889}, "end": {"hydrogen_is": "a hydroxyl", "hydrogen": [{"nearest_O_Å": 0.989, "next_O_Å": 1.81, "between_those_O_Å": 2.8, "nearest_O's_metals": "Zn at 2.02 Å (4 O), Zn at 2.05 Å (4 O), In at 2.53 Å (5 O)", "Bader_charge_e": 0.6}], "trapped_electrons": {"of_the_highest_filled_level": "In with 5 O has 17% (and gains 0.64 e), Zn with 3 O has 16% (and gains 0.41 e)", "closest_of_those_metals": "In–Zn at 2.63 Å, against 3.23 in the perfect film"}}, "end_over_the_start_eV": {"r²SCAN": -0.99, "HSE06": -1.15, "DD-PBE0": -1.15, "HISS": -1.1, "HSE06, relaxed": -1.15}, "barrier_eV": {"r²SCAN": 1.11, "HSE06": 1.15, "DD-PBE0": 1.16, "HISS": 1.31, "HSE06, relaxed": 1.14}, "barrier's_range_across_methods": {"eV": 0.21, "percent_of_their_mean": 18}, "zero-point_change_eV": -0.04, "rates": {"100 °C": {"prefactor_THz": 33.0, "log10_of_the_rate_per_second": {"r²SCAN": -1.4, "HSE06": -2.0, "DD-PBE0": -2.1, "HISS": -4.2, "HSE06, relaxed": -1.9}, "range_in_decades": 2.8, "H's_rate_over_D's": 2.2}, "250 °C": {"prefactor_THz": 20.0, "log10_of_the_rate_per_second": {"r²SCAN": 2.6, "HSE06": 2.2, "DD-PBE0": 2.2, "HISS": 0.6, "HSE06, relaxed": 2.3}, "range_in_decades": 2.0, "H's_rate_over_D's": 1.7}, "400 °C": {"prefactor_THz": 17.0, "log10_of_the_rate_per_second": {"r²SCAN": 4.9, "HSE06": 4.6, "DD-PBE0": 4.6, "HISS": 3.4, "HSE06, relaxed": 4.7}, "range_in_decades": 1.5, "H's_rate_over_D's": 1.6}}}, {"hop": "from H on metal to a hydroxyl", "saddles_on_the_way": 2, "H_moves_Å": [2.22], "film's_change": {"furthest_move": "O by 0.64 Å", "move_over_0.5_Å": "2 O", "bonds_broken": "1 In–O", "bonds_made": "2 In–O"}, "saddle": {"its_unstable_mode_moves_most": "H", "hydrogen": [{"nearest_O_Å": 1.475, "its_metals": "In at 1.89 Å (4 O), In at 2.25 Å (4 O)", "Bader_charge_e": -0.05}], "atoms_within_3.5_Å_of_the_moving_H_xyz": "H 0.00 0.00 0.00; O -0.56 -1.34 -0.27; In -0.88 1.57 -0.58; In 1.17 -1.70 0.92; Zn 1.42 1.74 0.94; O -2.50 0.57 0.87; O -1.77 0.44 -2.18; Zn -2.74 -1.19 0.03; In -0.87 -1.68 -2.38; O 3.04 -0.98 0.31; O 0.18 2.63 -2.17; O 1.12 -1.44 2.97", "imaginary_wavenumber_cm⁻¹": 1304}, "end": {"hydrogen_is": "a hydroxyl", "hydrogen": [{"nearest_O_Å": 0.98, "next_O_Å": 1.89, "between_those_O_Å": 2.8, "nearest_O's_metals": "In at 2.19 Å (4 O), In at 2.22 Å (5 O), Zn at 2.44 Å (4 O)", "Bader_charge_e": 0.56}], "trapped_electrons": {"of_the_highest_filled_level": "In with 4 O has 13% (and gains 0.64 e), Zn with 3 O has 13% (and gains 0.41 e)", "closest_of_those_metals": "In–Zn at 2.61 Å, against 3.23 in the perfect film"}}, "end_over_the_start_eV": {"r²SCAN": 0.19, "HSE06": 0.16, "DD-PBE0": 0.16, "HISS": 0.34}, "barrier_eV": {"r²SCAN": 1.34, "HSE06": 1.43, "DD-PBE0": 1.44, "HISS": 1.7, "HSE06, relaxed": 1.43}, "barrier's_range_across_methods": {"eV": 0.36, "percent_of_their_mean": 24}, "zero-point_change_eV": -0.09, "rates": {"100 °C": {"prefactor_THz": 3200.0, "log10_of_the_rate_per_second": {"r²SCAN": -2.6, "HSE06": -3.8, "DD-PBE0": -3.9, "HISS": -7.5, "HSE06, relaxed": -3.8}, "range_in_decades": 4.9, "H's_rate_over_D's": 4.2}, "250 °C": {"prefactor_THz": 940.0, "log10_of_the_rate_per_second": {"r²SCAN": 2.1, "HSE06": 1.2, "DD-PBE0": 1.1, "HISS": -1.4, "HSE06, relaxed": 1.2}, "range_in_decades": 3.5, "H's_rate_over_D's": 2.2}, "400 °C": {"prefactor_THz": 610.0, "log10_of_the_rate_per_second": {"r²SCAN": 4.7, "HSE06": 4.1, "DD-PBE0": 4.0, "HISS": 2.1, "HSE06, relaxed": 4.1}, "range_in_decades": 2.7, "H's_rate_over_D's": 1.8}}, "notes": ["At the end, relaxing in HSE06 led to another structure, with a move of 0.8 Å, so that has no value."]}, {"hop": "from H on metal to a hydroxyl", "saddles_on_the_way": 2, "H_moves_Å": [2.24], "film's_change": {"furthest_move": "O by 0.84 Å", "move_over_0.5_Å": "2 O, 2 Zn and 1 In", "bonds_broken": "2 In–O and 1 Zn–O", "bonds_made": "2 In–O and 1 Zn–O"}, "saddle": {"its_unstable_mode_moves_most": "H", "hydrogen": [{"nearest_O_Å": 1.576, "its_metals": "In at 1.88 Å (4 O)", "Bader_charge_e": -0.03}], "atoms_within_3.5_Å_of_the_moving_H_xyz": "H 0.00 0.00 0.00; O -1.55 -0.30 0.04; In 0.03 0.80 -1.70; Zn 2.09 0.99 0.06; Zn -1.79 -0.84 1.86; O 0.01 -2.41 -1.30; O -1.11 2.47 -1.06; In 1.71 -2.39 -0.12; Zn -1.93 -2.07 -0.92; Zn -2.60 1.49 -0.09; O -0.99 -0.34 -3.13; O 1.79 2.81 0.73; O 1.79 -2.21 1.96; O -1.52 0.65 3.04; O 3.03 0.46 1.65", "imaginary_wavenumber_cm⁻¹": 1297}, "end": {"hydrogen_is": "a hydroxyl", "hydrogen": [{"nearest_O_Å": 0.971, "next_O_Å": 2.62, "between_those_O_Å": 3.0, "nearest_O's_metals": "Zn at 1.97 Å (4 O), Zn at 2.12 Å (4 O), Zn at 2.16 Å (4 O)", "Bader_charge_e": 0.53}], "trapped_electrons": {"of_the_highest_filled_level": "In with 3 O has 10% (and gains 0.71 e), Zn with 3 O has 8% (and gains 0.35 e)", "closest_of_those_metals": "In–Zn at 2.62 Å, against 3.23 in the perfect film"}}, "end_over_the_start_eV": {"r²SCAN": -0.19, "HSE06": -0.25, "DD-PBE0": -0.25, "HISS": -0.1, "HSE06, relaxed": -0.24}, "barrier_eV": {"r²SCAN": 1.42, "HSE06": 1.49, "DD-PBE0": 1.5, "HISS": 1.76, "HSE06, relaxed": 1.5}, "barrier's_range_across_methods": {"eV": 0.34, "percent_of_their_mean": 22}, "zero-point_change_eV": -0.09, "rates": {"100 °C": {"prefactor_THz": 3700.0, "log10_of_the_rate_per_second": {"r²SCAN": -3.7, "HSE06": -4.6, "DD-PBE0": -4.7, "HISS": -8.2, "HSE06, relaxed": -4.6}, "range_in_decades": 4.5, "H's_rate_over_D's": 4.1}, "250 °C": {"prefactor_THz": 1100.0, "log10_of_the_rate_per_second": {"r²SCAN": 1.3, "HSE06": 0.7, "DD-PBE0": 0.6, "HISS": -1.9, "HSE06, relaxed": 0.6}, "range_in_decades": 3.2, "H's_rate_over_D's": 2.2}, "400 °C": {"prefactor_THz": 710.0, "log10_of_the_rate_per_second": {"r²SCAN": 4.2, "HSE06": 3.7, "DD-PBE0": 3.6, "HISS": 1.7, "HSE06, relaxed": 3.6}, "range_in_decades": 2.5, "H's_rate_over_D's": 1.8}}}]}], "note_on_the_runs": "A run of rough relaxations has up to four, with the time of all and the steps of the longest.", "run_times": ["rough r²SCAN relaxations of a search, in our DFT code, 9 runs (156 atoms): 296 to 820 s each on 4 vCPUs (AMD EPYC, Intel Xeon).", "rough r²SCAN bands, with their saddles and descents, in our DFT code, 19 runs (156 atoms): 157 to 2,427 s each on 8 vCPUs (AMD EPYC, Intel Xeon).", "rough r²SCAN bands, with their saddles and descents, in our DFT code, 11 runs (156 atoms): 766 to 4,181 s each on 4 vCPUs (AMD EPYC, Intel Xeon).", "r²SCAN saddle search and single point, in our DFT code, 4 runs (156 atoms): 209 to 987 s each on 8 vCPUs (AMD EPYC, Intel Xeon).", "single points in HSE06, DD-PBE0, HISS, with the search for lower states, in our DFT code, 6 runs (156 atoms): 37 to 57 s each on one H100.", "HSE06 saddle search and single point, in our DFT code, 2 runs (156 atoms): 27 to 29 s each on one H100.", "r²SCAN relaxation and single point, in our DFT code, 4 runs (156 atoms): 172 to 741 s each on 8 vCPUs (AMD EPYC, Intel Xeon).", "HSE06 relaxation and single point, in our DFT code, 4 runs (156 atoms): 21 to 28 s each on one H100.", "the whole cell's rough r²SCAN force constants, by finite differences, in our DFT code, 5 runs (156 atoms): 160 to 174 s each on one H100.", "HSE06 saddle search and single point, in our DFT code, 2 runs (156 atoms): 553 to 564 s each on 16 vCPUs (AMD EPYC).", "single points in HSE06, DD-PBE0, HISS, with the search for lower states, in our DFT code, 2 runs (156 atoms): 542 to 612 s each on 16 vCPUs (AMD EPYC)."]}